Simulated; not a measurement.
{"formula": "Ac3BiSn4O14", "space_group": "R-3m", "property": "band gap", "method": {"name": "HSE06, without phonons or spin–orbit coupling, but for the values that name the coupling", "program": "dft", "known_error": "In our tests on crystals other than halides to which it gave 4 to 6 eV, HSE06 missed 14 measured band gaps by 0.4 eV on average, nearly always too narrow, and 28 edges of absorption by as much, either way."}, "notes": ["HSE06's band edges were sought on its k-mesh, at points where the ground state's bands lie at or near their edges, and where its own levels pointed to a narrower gap. So a place that symmetry doesn't fix is usually taken from those bands, and is only rough.", "The change that spin–orbit coupling makes to the gap is from HSE06 made self-consistent with it.", "Coordinates of k are in the reciprocal axes of the conventional cell."], "structure": {"cell": {"a": 7.692, "c": 18.709}, "sites": [["Bi", "3a", 0, 0, 0], ["Ac", "9d", 0.5, 0, 0.5], ["Sn", "3b", 0, 0, 0.5], ["Sn", "9e", 0.5, 0, 0], ["O", "6c", 0, 0, 0.1201], ["O", "18h", 0.1347, 0.8653, 0.4425], ["O", "18h", 0.1352, 0.8648, 0.6915]], "relaxed_in": "r²SCAN", "starting_structure": "a guess, made by putting other elements into another crystal's structure, and relaxing or resizing it with learned potentials"}, "values": {"band_gap_eV": 4.1, "gap_type": "indirect", "valence_top_at": "near k = (0.22, 0.5, 0.56)", "conduction_bottom_at": "Γ", "least_direct_gap_eV": 4.35, "least_direct_gap_at": "Γ", "band_gap_with_spin_orbit_eV": 4.05, "least_direct_gap_with_spin_orbit_eV": 4.31}, "ground_state": {"method": "r²SCAN", "program": "dft", "energy_above_hull_meV_per_atom": 0, "band_gap_eV": 3.38, "band_gap_with_spin_orbit_eV": 3.33, "magnetic_order": "none"}, "run_times": {"this_property": ["HSE06 single point with band energies, 2 runs (22 atoms, 16 k-points): 14 s (bands at 1 k-point) and 51 s (bands at 3 k-points) on 32 vCPUs.", "HSE06+SOC single point with band energies (22 atoms, 16 k-points, bands at 1 k-point): 4.4 min on 32 vCPUs (AMD EPYC).", "Together these used 2.9 vCPU-hours."]}}